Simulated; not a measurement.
{"property": "segregation of a dopant, solute or vacancy to a planar fault", "host": "Al", "host_structure": "fcc", "fault": "coherent twin boundary on (1 1 1)", "guest": "a vacancy of Al", "series": ["Guests on sites of Al at the coherent twin boundary on (1 1 1) in fcc Al"], "definition": "A segregation energy is that of the cell with the guest at a site, less that with it at the reference, 9.2 Å from the fault's middle. A negative one means that the fault binds the guest.", "method": "r²SCAN in VASP 6.6.1, with plane waves and PAW, in a fixed periodic cell of 192 sites, in which the faults lie 18 Å apart and the guest 9.8 Å from its images. The learned potential PET-MAD, which knows no charge, relaxed 15 starts, with the guest or its neighbours pushed off each site. r²SCAN relaxed every atom, from each ideal site, with no shake to break a start's symmetry. It took the PAW file Al, and our own optimiser moved the atoms. Any Bader charges are critic2's, on VASP's grid, and any moments are within the PAW spheres. The plane waves had a cutoff of 350 eV, with Gaussian smearing of 0.2 eV, and energies are taken to zero width. It was relaxed on 4×4×1 k-points, and its energy is on 10×10×2. Each final structure was run with and without spin, on the coarser mesh, and the lower state kept. PBEsol and RPBE repeated the main sites as single points on r²SCAN's structures, at 350 and 350 eV. The structures were scaled by 1.007 for PBEsol and 1.018 for RPBE, which brings the pure host to that functional's own volume. There is no spin–orbit coupling, and no vibration or temperature. Neighbours are listed out to 3.44 Å, or to 1.22 times the nearest one's distance if that is more. The clean fault's and the perfect crystal's values are from smaller cells, with their own meshes and cutoffs.", "known_errors": "These segregation energies haven't been checked against measurements. Wider or longer cells, or denser k-meshes, moved the energies of ten substitutional solutes in nonmagnetic elemental metals by 0.005 eV (5%) on average, and at most by 0.02. Larger cells weren't tried in compounds. A search with three times the starts and no symmetry changed one of 13 cases drawn at random, none of them an interstitial, by over 0.01 eV. That was Ni in TiN, by 0.06, which can leave its site in several directions. A metal's expansion is an estimate, corrected by the finer mesh's stress and a guessed stiffness, and can differ by 0.05 Å from its relaxed structure's. Any checks and tests that are quoted were made in another program, our DFT code, on like cells. On six nonmagnetic solutes in metals, the two programs' segregation energies differed on average by 0.005 eV (6%) in r²SCAN, and 0.006 (9%) in PBEsol and RPBE.", "segregation_energy_on_the_site_nearest_the_fault's_middle_eV": {"r2SCAN": 0.038, "PBEsol": 0.051, "RPBE": 0.054}, "agreement": "The methods agree on the sign. They span 0.016, or 34% of their mean size.", "lowest_site_near_the_fault": {"height_ang": -2.32, "segregation_energy_eV": {"r2SCAN": -0.05, "PBEsol": -0.044, "RPBE": -0.044}}, "sites": [{"height_ang": 0.0, "segregation_energy_eV": {"r2SCAN": 0.038, "PBEsol": 0.051, "RPBE": 0.054}, "r2SCAN": {"without_the_guest": {"stacking": "hexagonal", "neighbours_ang": "6 Al at 2.821, 6 Al at 2.838"}, "neighbours_ang": "6 Al at 2.783, 6 Al at 2.790", "segregation_on_the_coarser_mesh_eV": -0.02}}, {"height_ang": -2.32, "segregation_energy_eV": {"r2SCAN": -0.05, "PBEsol": -0.044, "RPBE": -0.044}, "r2SCAN": {"without_the_guest": {"stacking": "cubic", "neighbours_ang": "9 Al at 2.820, 3 Al at 2.838"}, "neighbours_ang": "3 Al at 2.768, 6 Al at 2.781, 3 Al at 2.793", "segregation_on_the_coarser_mesh_eV": -0.133}}, {"height_ang": -4.62, "segregation_energy_eV": {"r2SCAN": 0.012}, "r2SCAN": {"without_the_guest": {"stacking": "cubic", "neighbours_ang": "9 Al at 2.820, 3 Al at 2.824"}, "neighbours_ang": "3 Al at 2.767, 3 Al at 2.772, 6 Al at 2.783", "segregation_on_the_coarser_mesh_eV": -0.046}}, {"height_ang": -6.93, "segregation_energy_eV": {"r2SCAN": 0.002}, "r2SCAN": {"without_the_guest": {"stacking": "cubic", "neighbours_ang": "12 Al at 2.822"}, "neighbours_ang": "6 Al at 2.771, 6 Al at 2.783", "segregation_on_the_coarser_mesh_eV": -0.053}}, {"height_ang": -9.24, "role": "the reference", "stands_at_eV": 0.0, "r2SCAN": {"without_the_guest": {"stacking": "cubic", "neighbours_ang": "12 Al at 2.821"}, "neighbours_ang": "6 Al at 2.767, 6 Al at 2.784"}}], "relaxation_volume_at_the_reference_from_the_cell's_pressure_r2SCAN_ang3": -3.6, "clean_fault_r2SCAN": {"energy_mJ_per_m2": 64.7, "expansion_along_the_normal_ang": 0.02, "volume_for_each_site_ang3": 15.91}, "perfect_crystal_r2SCAN": {"space_group": "Fm-3m (225)", "unstrained_cell_to_which_the_indices_refer": {"a_ang": 3.989, "b_ang": 3.989, "c_ang": 3.989, "alpha": 90.0, "beta": 90.0, "gamma": 90.0}, "bulk_modulus_at_fixed_shape_and_sites_GPa": 93}, "structures_r2SCAN": {"about": "The atoms are those nearest the guest, in Å from it, with z along the fault's normal.", "cell_ang": [[8.462, -4.885, 0.0], [0.0, 9.771, 0.0], [0.0, 0.0, 36.941]], "at_a_height_of_0.0_ang": ["Al -1.384 0.799 -2.279", "Al -1.384 0.799 2.279", "Al 0.000 -1.598 -2.279", "Al 0.000 -1.598 2.279", "Al 1.384 0.799 -2.279", "Al 1.384 0.799 2.279", "Al 1.404 2.411 0.000", "Al 2.790 0.011 0.000", "Al -1.386 -2.422 0.000", "Al 1.386 -2.422 0.000", "Al -2.790 0.011 0.000", "Al -1.404 2.411 0.000", "Al -2.809 -1.622 -2.303", "Al -2.809 -1.622 2.303", "Al 2.809 -1.622 -2.303", "Al 2.809 -1.622 2.303", "Al 0.000 3.244 -2.303", "Al 0.000 3.244 2.303", "Al -4.221 -2.437 0.000", "Al 0.000 4.874 0.000", "Al 4.221 -2.437 0.000", "Al -1.410 -0.814 -4.609", "Al -1.410 -0.814 4.609", "Al 0.000 1.628 -4.609", "Al 0.000 1.628 4.609", "Al 1.410 -0.814 -4.609", "Al 1.410 -0.814 4.609", "Al 4.231 0.815 -2.311", "Al 4.231 0.815 2.311", "Al -2.821 3.256 -2.311"], "at_the_reference": ["Al 1.384 0.799 -2.259", "Al -1.384 -0.799 2.259", "Al 1.384 -0.799 2.259", "Al 0.000 -1.598 -2.259", "Al 0.000 1.598 2.259", "Al -1.384 0.799 -2.259", "Al 1.392 2.411 0.000", "Al 2.784 0.000 0.000", "Al -1.392 -2.411 0.000", "Al 1.392 -2.411 0.000", "Al -2.784 0.000 0.000", "Al -1.392 2.411 0.000", "Al 2.815 1.625 2.296", "Al -2.815 -1.625 -2.296", "Al 0.000 -3.251 2.296", "Al 2.815 -1.625 -2.296", "Al -2.815 1.625 2.296", "Al 0.000 3.251 -2.296", "Al 1.410 0.814 4.598", "Al -1.410 -0.814 -4.598", "Al 0.000 -1.628 4.598", "Al 1.410 -0.814 -4.598", "Al -1.410 0.814 4.598", "Al 0.000 1.628 -4.598", "Al -4.230 -0.813 2.297", "Al 2.819 3.257 -2.297", "Al -2.819 -3.257 2.297", "Al 4.230 0.813 -2.297", "Al -1.411 -4.070 -2.297", "Al 2.819 -3.257 2.297"]}, "run_times": ["r²SCAN relaxation of the perfect crystal, in VASP (1 atoms): 258 s on 16 vCPUs (AMD EPYC).", "r²SCAN relaxation of a fault, with single points of it and of the perfect crystal, in VASP (16 atoms): 1,008 s on 32 vCPUs (AMD EPYC).", "a search of a guest's sites and forms on the learned potential PET-MAD (192 atoms): 48 s on 16 vCPUs (AMD EPYC).", "r²SCAN runs of the wide cell without a guest, in VASP, 2 runs (192 atoms): 2,797 to 6,340 s each on 32 vCPUs (AMD EPYC).", "r²SCAN relaxation and single point of a guest at one site, in VASP, 5 runs (191 atoms): 4,576 to 18,465 s each on 32 vCPUs (AMD EPYC, Intel Xeon).", "PBEsol search for the perfect crystal's volume, in VASP (1 atoms): 50 s on 16 vCPUs (AMD EPYC).", "PBEsol single points on r²SCAN's structures, in VASP, 3 runs (191 atoms): 1,675 to 2,943 s each on 32 vCPUs (AMD EPYC).", "RPBE search for the perfect crystal's volume, in VASP (1 atoms): 55 s on 16 vCPUs (AMD EPYC).", "RPBE single points on r²SCAN's structures, in VASP, 3 runs (191 atoms): 1,784 to 3,624 s each on 32 vCPUs (AMD EPYC, Intel Xeon)."]}